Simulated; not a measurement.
{"film": "amorphous Ga–Zn oxide (Ga:Zn = 2:1)", "defect": "one added F", "series": "Added F atoms in amorphous Ga–Zn oxide (Ga:Zn = 2:1), from site to site", "method": "Plane-wave PAW DFT in our DFT code, at the one k-point (¼, ¼, ¼) and at the film's own fixed lattice. r²SCAN found the structures, with the middle of a smooth cutoff at 330 eV in the searches and then at 540 eV. HSE06, DD-PBE0 and HISS are single points at those structures, at 510 eV. DD-PBE0 has 1/ε∞ = 0.313 of exact exchange, by the film's calculated ε∞, and HISS is a double range-separated hybrid. An even number of electrons was relaxed without spin, and then tested for a lower magnetic state in r²SCAN, but not in the hybrids. \"HSE06, relaxed\" is no single point, but has each structure converged again in HSE06. At each charge DFT relaxed starting structures about the site. Where a first round of those gave a form of the wanted sort, with an even number of electrons, a learned potential proposed more. The lowest form of that sort was taken, which needn't be the lowest in the cell. Where hops were searched, it then settled, step by step, into any lower minimum that it reaches with its charge kept, either over less than 0.2 eV or, if that minimum is no hop away, by a way no higher than its lowest hop. The film wasn't annealed about it. Only the ion F⁻ was searched, between the film's atoms or in the place of an O that it pushes out. The first starts lay within about 3.5 Å of the chosen O, and were followed wherever they relaxed to. A hop moves the defect by over 1.5 Å, or changes which anions are bonded to each other. It keeps its charge all the way, and in r²SCAN has a barrier back of at least 0.15 eV. Ways on which the charge leaves for a band weren't aimed at, and don't count. A move of under 2.5 Å counts only if the ion both loses a metal and gains one. Changing places with an O was hardly searched. A hop may only cross the void that it's in, and leaving that can take several times as much, so the lowest doesn't show how mobile it is. A hop's barrier is r²SCAN's highest saddle over the start, with no zero-point energy or correction for images. Where it has several, those within 0.1 eV of that one were tested too, and some lower ones, as where its prefactor is large. Its rate adds the waiting time over any of them that lengthens the wait by a quarter or more in some method. An untested one may still be the slowest. A rate is along that one way, and counts no time in any minimum but the start. A hop's end may fall further. A single hop may be undone, so these aren't the activation energies of diffusion. Climbing-image nudged elastic bands (NEBs) ran towards the likeliest neighbouring minima. A saddle was sought at each hump, and any that converged was relaxed down both sides, until saddles, or NEBs with no hump, joined the two ends, or a few rounds had run. The lowest hops found are given, with each sort of end in turn. Rates are from harmonic transition-state theory with quantum modes and no thermal expansion, times Skodje and Truhlar's tunnelling factor for a parabolic barrier. A prefactor is one saddle's rate divided by exp(−barrier/kT), so it includes the zero-point energy, which the barrier leaves out. Every method's rate has r²SCAN's prefactor, in which any other mode within 15 cm⁻¹ of zero counts as 15. The modes are the whole cell's, at the lower cutoff. Structures and charges are r²SCAN's. A way that was still unjoined after a few rounds of NEBs was dropped, unless those put it under every joined hop, in which case more were run. In, Ga and Zn count as bonded to O, F or N within 2.65, 2.35 and 2.5 Å, and to Cl within 0.35 more. Two anions are bonded within 2.1 Å, or 2.3 with Cl. A metal's count of O leaves out an added O₂. Its bond to O is broken or made if it passes that length by 0.15 Å on both sides.", "film's_making": "The film is modelled by 8 cubic, periodic and stoichiometric cells of 168 atoms, with no surface and no hydrogen of their own. A learned potential cooled each from a melt, at 10 K/ps from 1,900 to 700 K, at no pressure. r²SCAN relaxed the cells to zero pressure, though a cube keeps a shear stress of about 1 GPa, and aged them: it put a vacancy (neutral, and +2) or a proton at each O, or a hydride beside each metal atom, relaxed, undid that and relaxed again, and kept any form that was over 0.04 eV lower with no O–O or metal–metal bond. A wider search can still find lower ones. A sputtered or ALD film isn't made so, and its structure may differ.", "known_errors": "At 14 sites of seven such defects in two compositions, r²SCAN's search was repeated with about twice the starts and paths. Two, of F and Cl in an O's place, found lower starts and hadn't ended. Of the others' 14 lowest barriers, eight stayed within 0.05 eV, and six fell, by 3 to 23%, so a lower hop is often missed. Converged again in cells four times as large, in r²SCAN at the lower cutoff, 13 barriers moved by 0.06 eV (root mean square; 4% of their mean), and one of them by about 20%. Another, which moves 26 atoms, didn't converge there. At the same structures, 94 r²SCAN barriers, none of them O₂'s, differed in VASP by 0.05 eV (root mean square; 4% of their mean), and the oxide ion's by 9%. Against the RPA at the same structures, 131 barriers of F, Cl, N₂ and the oxide ion differed by 8% in r²SCAN, 4% in HSE06, 5% in DD-PBE0 and 14% in HISS (root mean squares, over their mean of 1.3 eV). These defects' prefactors weren't tested, and nor was the harmonic approximation.", "lab_check": "We know of no measured barrier or rate that is surely this defect's, so these values are unchecked.", "cell": {"atoms": "Ga48 Zn24 O96", "side_Å": 12.84, "film's_density_g/cm³": 5.08}, "site": "cell 6, site 112, an O that was chosen at random, apart from its cell's others", "charges": [{"charge": "−1", "start": {"it_is": "a fluoride ion", "its_anions": [{"atom": "F", "its_metals_(and_how_many_O_each_has)": "Ga at 1.96 Å (4 O), Zn at 1.99 Å (3 O)", "Bader_charge_e": -0.79}]}, "search": "21 relaxations at neighbouring places, 24 NEBs and 28 saddles, some of which may be the same", "hops": [{"hop": "F moves to another place", "its_move_Å": 1.63, "its_metals": {"kept": "Zn", "lost": "Ga", "gained": "Ga"}, "saddles_on_the_way": 2, "film's_change": {"furthest_move": "F by 1.63 Å", "move_over_0.5_Å": "1 F, 1 O, 1 Ga and 1 Zn", "bonds_broken": "2 Ga–O"}, "saddle": {"its_unstable_mode_moves_most": "F", "its_anions": [{"atom": "F", "its_metals_(and_how_many_O_each_has)": "Zn at 1.96 Å (3 O)", "Bader_charge_e": -0.8}], "atoms_within_3.5_Å_of_the_moving_F_xyz": "F 0.00 0.00 0.00; Zn 1.90 -0.43 0.16; Zn -0.01 -2.40 0.81; Ga -1.17 1.31 -1.89; O 0.42 0.65 -2.67; O -1.58 -2.36 -0.39; O 1.76 -2.35 0.09; O -1.08 2.69 -0.69; O -2.52 -0.29 1.80; O 2.98 0.52 -1.07; O 2.62 -0.25 1.96; Ga -2.96 -1.47 0.46; O 0.04 1.44 3.06; O -2.62 0.22 -2.15; O -0.54 -2.07 2.69; Ga 2.13 1.47 -2.33", "imaginary_wavenumber_cm⁻¹": 105}, "end": {"it_is": "a fluoride ion", "its_anions": [{"atom": "F", "its_metals_(and_how_many_O_each_has)": "Ga at 1.93 Å (3 O), Zn at 2.10 Å (3 O)", "Bader_charge_e": -0.8}]}, "end_over_the_start_eV": {"r²SCAN": 0.04, "HSE06": 0.0, "DD-PBE0": 0.02, "HISS": -0.01, "HSE06, relaxed": 0.0}, "barrier_eV": {"r²SCAN": 0.2, "HSE06": 0.17, "DD-PBE0": 0.19, "HISS": 0.17, "HSE06, relaxed": 0.17}, "barrier's_range_across_methods": {"eV": 0.03, "percent_of_their_mean": 17}, "zero-point_change_eV": -0.01, "other_saddles_that_slow_it": [{"over_r²SCAN's_highest_eV": {"r²SCAN": -0.1, "HSE06": -0.07, "DD-PBE0": -0.09, "HISS": -0.07}, "imaginary_wavenumber_cm⁻¹": 71, "zero-point_change_eV": -0.01, "prefactor_THz": {"100 °C": 3.0, "250 °C": 3.0, "400 °C": 2.9}}], "rates": {"100 °C": {"prefactor_THz": 5.4, "log10_of_the_rate_per_second": {"r²SCAN": 10.0, "HSE06": 10.4, "DD-PBE0": 10.2, "HISS": 10.4, "HSE06, relaxed": 10.3}, "range_in_decades": 0.4}, "250 °C": {"prefactor_THz": 5.3, "log10_of_the_rate_per_second": {"r²SCAN": 10.7, "HSE06": 11.0, "DD-PBE0": 10.8, "HISS": 10.9, "HSE06, relaxed": 10.9}, "range_in_decades": 0.2}, "400 °C": {"prefactor_THz": 5.2, "log10_of_the_rate_per_second": {"r²SCAN": 11.1, "HSE06": 11.3, "DD-PBE0": 11.2, "HISS": 11.3, "HSE06, relaxed": 11.3}, "range_in_decades": 0.2}}, "notes": ["Its rates count the other saddle given too, while the barrier and the prefactor beside them are those of r²SCAN's highest alone. A height over it is from single points at both saddles, as the search left them, with spin tested only at a narrow gap. Relaxed HSE06 takes HSE06's."]}, {"hop": "F moves to another place", "its_move_Å": 2.77, "its_metals": {"kept": "Zn", "lost": "Ga", "gained": "Zn2"}, "saddles_on_the_way": 2, "film's_change": {"furthest_move": "F by 2.77 Å", "move_over_0.5_Å": "1 F and 1 O", "bonds_broken": "1 Zn–O", "bonds_made": "3 Ga–O and 1 Zn–O"}, "saddle": {"its_unstable_mode_moves_most": "F", "its_anions": [{"atom": "F", "its_metals_(and_how_many_O_each_has)": "Zn at 1.95 Å (3 O), Zn at 1.96 Å (4 O)", "Bader_charge_e": -0.78}], "atoms_within_3.5_Å_of_the_moving_F_xyz": "F 0.00 0.00 0.00; Zn 1.79 0.40 0.64; Zn -0.57 -1.42 1.23; O -2.27 -1.38 0.08; O 1.69 -1.42 1.54; O -0.22 1.75 -2.36; O 2.37 1.63 -0.65; Zn 1.42 -2.16 -1.60; O -1.11 -1.09 3.08; O 3.06 -1.32 -0.90; O 1.18 -1.00 -3.13", "imaginary_wavenumber_cm⁻¹": 80}, "end": {"it_is": "a fluoride ion", "its_anions": [{"atom": "F", "its_metals_(and_how_many_O_each_has)": "Zn at 2.05 Å (4 O), Zn at 2.08 Å (4 O), Zn at 2.08 Å (4 O)", "Bader_charge_e": -0.79}]}, "end_over_the_start_eV": {"r²SCAN": 0.4, "HSE06": 0.48, "DD-PBE0": 0.51, "HISS": 0.66, "HSE06, relaxed": 0.48}, "barrier_eV": {"r²SCAN": 0.57, "HSE06": 0.6, "DD-PBE0": 0.63, "HISS": 0.77, "HSE06, relaxed": 0.61}, "barrier's_range_across_methods": {"eV": 0.2, "percent_of_their_mean": 31}, "zero-point_change_eV": -0.05, "rates": {"100 °C": {"prefactor_THz": 4.4, "log10_of_the_rate_per_second": {"r²SCAN": 5.0, "HSE06": 4.5, "DD-PBE0": 4.1, "HISS": 2.3, "HSE06, relaxed": 4.5}, "range_in_decades": 2.7}, "250 °C": {"prefactor_THz": 3.4, "log10_of_the_rate_per_second": {"r²SCAN": 7.0, "HSE06": 6.7, "DD-PBE0": 6.4, "HISS": 5.1, "HSE06, relaxed": 6.7}, "range_in_decades": 1.9}, "400 °C": {"prefactor_THz": 3.0, "log10_of_the_rate_per_second": {"r²SCAN": 8.2, "HSE06": 8.0, "DD-PBE0": 7.7, "HISS": 6.7, "HSE06, relaxed": 7.9}, "range_in_decades": 1.5}}}], "barriers_of_the_other_hops_that_were_found,_in_r²SCAN_at_the_lower_cutoff_eV": [1.02, 1.29]}], "note_on_the_runs": "A run of rough relaxations has up to four, with the time of all and the steps of the longest.", "run_times": ["rough r²SCAN relaxations of a search, in our DFT code, 6 runs (169 atoms): 339 to 1,764 s each on 4 vCPUs (AMD EPYC, Intel Xeon).", "rough r²SCAN bands, with their saddles and descents, in our DFT code, 24 runs (169 atoms): 272 to 4,132 s each on 4 vCPUs (AMD EPYC, AMD EPYC 9755, Intel Xeon).", "r²SCAN saddle search and single point, in our DFT code, 2 runs (169 atoms): 294 to 357 s each on 8 vCPUs (AMD EPYC 9755).", "single points in HSE06, DD-PBE0, HISS, with the search for lower states, in our DFT code, 4 runs (169 atoms): 38 to 39 s each on one H100.", "HSE06 saddle search and single point, in our DFT code, 2 runs (169 atoms): 24 s each on one H100.", "r²SCAN relaxation and single point, in our DFT code, 2 runs (169 atoms): 205 to 212 s each on 8 vCPUs (AMD EPYC 9755).", "HSE06 relaxation and single point, in our DFT code, 2 runs (169 atoms): 20 to 21 s each on one H100.", "the whole cell's rough r²SCAN force constants, by finite differences, in our DFT code, 4 runs (169 atoms): 196 to 217 s each on one H100.", "single points in r²SCAN, HSE06, DD-PBE0, HISS, with the search for lower states, in our DFT code, 2 runs (169 atoms): 40 to 57 s each on one H100."]}